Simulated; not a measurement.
{"series": "Adsorption of the hydrides of Si, P, S and Cl on fluorinated monoclinic HfO₂(-111), with 18.3 F per nm²", "what_changes": "the element", "about": "These values are gathered from the members' own records, and the series may have further members that aren't given here. A pair of members is compared in the methods that have both. The methods disagree on it if two put it in opposite orders, each by more than any stated margin, and it's otherwise too close to tell if one is within that margin. Signs are counted likewise. A percentage is null where the mean size is within the margin. Agreement between methods doesn't show that they're right.", "quantities": [{"quantity": "adsorption energy, in eV", "methods_and_checks": ["Plane-wave PAW DFT, with one adsorbate in a periodic slab's cell. A learned potential proposed the poses, r²SCAN+rVV10 relaxed the best, and the other functionals took its lowest structure, which they relaxed again on metals and left as it was elsewhere, so another form may be lower in them. Each value is for the lowest structure found in which the adsorbate stays whole, counted from the clean slab and the free adsorbate, and is negative for binding. A member that reacted in every start, or in effect in its lowest structure, is missing. Reactions weren't searched for and no barrier was calculated, so a member with no remark on a lower product may be only metastable too. Members can also differ in their cell, as each one's coverage shows, and unlike surfaces in their slab's thickness and in how fully they're ended."], "members": [{"member": "SiH4", "note": "0.8 per nm²; H partly bonded to the surface's Hf at 2.41 Å; counted from a metastable form of the clean slab; its class is unchecked against measurements", "r²SCAN+rVV10": -0.31, "rev-vdW-DF2": -0.22, "RPBE-D3": -0.15, "HSE06-D3": -0.37, "ωB97M-V": -0.34}, {"member": "PH3", "note": "0.8 per nm²; P bonded to the surface's Hf at 2.94 Å, with 1 Hf–F bond of the slab opened; counted from a metastable form of the clean slab; its class is unchecked against measurements", "r²SCAN+rVV10": -0.68, "rev-vdW-DF2": -0.54, "RPBE-D3": -0.42, "HSE06-D3": -0.8, "ωB97M-V": -0.66}, {"member": "H2S", "note": "0.8 per nm²; S bonded to the surface's Hf at 2.94 Å, with 1 Hf–F bond of the slab opened; counted from a metastable form of the clean slab; its class is unchecked against measurements", "r²SCAN+rVV10": -0.66, "rev-vdW-DF2": -0.52, "RPBE-D3": -0.38, "HSE06-D3": -0.72, "ωB97M-V": -0.63}, {"member": "HCl", "note": "0.8 per nm²; Cl bonded to the surface's Hf at 3.02 Å, hydrogen-bonded, with 1 Hf–F bond of the slab opened; counted from a metastable form of the clean slab; its class is unchecked against measurements", "r²SCAN+rVV10": -0.4, "rev-vdW-DF2": -0.28, "RPBE-D3": -0.14, "HSE06-D3": -0.42, "ωB97M-V": -0.36}], "agreement": {"margin": 0.05, "all methods": {"on_each_member's_sign": {"agree": 4, "disagree": 0}, "on_each_pair's_order": {"agree": 4, "disagree": 0, "too_close_to_tell": 2}}, "rev-vdW-DF2 against r²SCAN+rVV10": {"on_each_member's_sign": {"agree": 4, "disagree": 0}, "on_each_pair's_order": {"agree": 5, "disagree": 0, "too_close_to_tell": 1}, "mean_difference": 0.122, "mean_absolute_difference_as_percent_of_the_mean_size": 23.9, "mean_absolute_difference_in_changes_between_members_as_percent_of_their_mean_size": 12.4}, "RPBE-D3 against r²SCAN+rVV10": {"on_each_member's_sign": {"agree": 4, "disagree": 0}, "on_each_pair's_order": {"agree": 4, "disagree": 0, "too_close_to_tell": 2}, "mean_difference": 0.24, "mean_absolute_difference_as_percent_of_the_mean_size": 46.8, "mean_absolute_difference_in_changes_between_members_as_percent_of_their_mean_size": 26.3}, "HSE06-D3 against r²SCAN+rVV10": {"on_each_member's_sign": {"agree": 4, "disagree": 0}, "on_each_pair's_order": {"agree": 4, "disagree": 0, "too_close_to_tell": 2}, "mean_difference": -0.065, "mean_absolute_difference_as_percent_of_the_mean_size": 12.7, "mean_absolute_difference_in_changes_between_members_as_percent_of_their_mean_size": 21.9}, "ωB97M-V against r²SCAN+rVV10": {"on_each_member's_sign": {"agree": 4, "disagree": 0}, "on_each_pair's_order": {"agree": 4, "disagree": 0, "too_close_to_tell": 2}, "mean_difference": 0.015, "mean_absolute_difference_as_percent_of_the_mean_size": 5.9, "mean_absolute_difference_in_changes_between_members_as_percent_of_their_mean_size": 16.1}}}]}